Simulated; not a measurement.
{"series": "Adsorption of O3 on TiN(111)", "what_changes": "how the surface is ended", "about": "These values are gathered from the members' own records, and the series may have further members that aren't given here. A pair of members is compared in the methods that have both. The methods disagree on it if two put it in opposite orders, each by more than any stated margin, and it's otherwise too close to tell if one is within that margin. Signs are counted likewise. A percentage is null where the mean size is within the margin. Agreement between methods doesn't show that they're right.", "quantities": [{"quantity": "adsorption energy, in eV", "methods_and_checks": ["Plane-wave PAW DFT, with one adsorbate in a periodic slab's cell. A learned potential proposed the poses, r²SCAN+rVV10 relaxed the best, and the other functionals took its lowest structure, which they relaxed again on metals and left as it was elsewhere, so another form may be lower in them. Each value is for the lowest structure found in which the adsorbate stays whole, counted from the clean slab and the free adsorbate, and is negative for binding. A member that reacted in every start, or in effect in its lowest structure, is missing. Reactions weren't searched for and no barrier was calculated, so a member with no remark on a lower product may be only metastable too. Members can also differ in their cell, as each one's coverage shows, and unlike surfaces in their slab's thickness and in how fully they're ended."], "members": [{"member": "TiN(111), with a full layer of F in the places of the next N", "note": "1.1 per nm²; O bonded to the surface's Ti at 2.03 Å, with 3 Ti–F bonds of the slab opened; the search also met a lower product of a reaction, at -7.81 eV in r²SCAN+rVV10; its class is unchecked against measurements", "r²SCAN+rVV10": -3.06, "rev-vdW-DF2": -2.23, "vdW-DF2": -2.45}, {"member": "TiN(111), with a full layer of NH in the places of the next N", "note": "1.1 per nm²; O bonded to the surface's Ti at 1.95 Å, with 3 Ti–N bonds of the slab opened; the search also met a lower product of a reaction, at -4.68 eV in r²SCAN+rVV10; its class is unchecked against measurements", "r²SCAN+rVV10": -3.21, "rev-vdW-DF2": -2.6, "vdW-DF2": -3.51}, {"member": "TiN(111), with a full layer of O in the places of the next N", "note": "1.1 per nm²; O bonded to the surface's Ti at 1.88 Å, with 3 Ti–N bonds of the slab opened; the search also met a lower product of a reaction, at -6.03 eV in r²SCAN+rVV10; its class is unchecked against measurements", "r²SCAN+rVV10": -3.59, "rev-vdW-DF2": -3.05, "vdW-DF2": -4.04}, {"member": "TiN(111), with a full layer of O in the places of the next N, and H on one O in three", "note": "1.1 per nm²; O bonded to the surface's Ti at 1.91 Å, hydrogen-bonded, with 3 Ti–N bonds of the slab opened; the search also met a lower product of a reaction, at -7.60 eV in r²SCAN+rVV10; its class is unchecked against measurements", "r²SCAN+rVV10": -3.77, "rev-vdW-DF2": -3.22, "vdW-DF2": -4.14}], "agreement": {"margin": 0.05, "all methods": {"on_each_member's_sign": {"agree": 4, "disagree": 0}, "on_each_pair's_order": {"agree": 6, "disagree": 0}}, "rev-vdW-DF2 against r²SCAN+rVV10": {"on_each_member's_sign": {"agree": 4, "disagree": 0}, "on_each_pair's_order": {"agree": 6, "disagree": 0}, "mean_difference": 0.632, "mean_absolute_difference_as_percent_of_the_mean_size": 18.6, "mean_absolute_difference_in_changes_between_members_as_percent_of_their_mean_size": 37.1}, "vdW-DF2 against r²SCAN+rVV10": {"on_each_member's_sign": {"agree": 4, "disagree": 0}, "on_each_pair's_order": {"agree": 6, "disagree": 0}, "mean_difference": -0.127, "mean_absolute_difference_as_percent_of_the_mean_size": 12.7, "mean_absolute_difference_in_changes_between_members_as_percent_of_their_mean_size": 129.5}}}]}